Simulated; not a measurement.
{"property": "ideal shear strength", "host": "AlN", "host_structure": "zinc-blende", "load": "shear on (1 1 1) along [1 -1 0]", "series": ["Ideal strengths of zinc-blende AlN", "The ideal strength of zinc-blende crystals in shear on (1 1 1) along [1 -1 0]"], "definition": "The crystal's (1 1 1) planes, whose normal is z, are sheared evenly towards [1 -1 0], which is x, with its atoms and the other five stresses relaxed. The ideal strength is the first peak of the true stress against the engineering strain, along a path that keeps the cell's periodicity and the symmetry that the load leaves. It is an upper bound for a crystal with no defects, and real ones usually fail far below it.", "method": "r²SCAN, PBEsol and RPBE each relaxed the crystal and followed its own path, in VASP 6.6.1 (a patched build), in a cell of 2 atoms with 13,824 k-points and Gaussian smearing of 0.1 eV. All values are from plane waves to 600 eV and the PAW datasets Al and N_GW_new. Stresses were corrected for the basis's Pulay stress. An optimiser of ours relaxed whatever the load's symmetry leaves free, until what was left should change the stress by about 1% or 0.02 GPa, though a point, even the peak, can be some 6% high where the crystal is about to give way. The highest point was then nudged, within that symmetry, and relaxed again more tightly. A fall of under 2% or 0.03 GPa isn't counted as a peak. The peak is the highest calculated point, so its strain can be off by half a step, and its stress can be about 2% low. HSE06 is a single point at r²SCAN's peak, on 343 k-points. Its stress is the slope of its energy along that path, with r²SCAN's change to the finer mesh added, so it only estimates its own peak. The runs had no spin. r²SCAN's path was tested near its highest stress, and further back if it was unstable there. The test took the phonons by finite displacements (Phonopy), at the 16 wavevectors of a supercell of 32 atoms with 108 k-points, and long waves in every direction from the elastic constants under that stress. It misses instabilities at other wavevectors, and any that has healed by that strain. Wavevectors are in the conventional cell's reciprocal vectors. Gaps are those on the k-mesh. There is no spin–orbit coupling, zero-point motion or temperature.", "known_errors": "On the cases calculated so far, the main method missed its check against published measurements, most of them taken from abstracts or at second hand: a crystal's lowest limit in shear differed from the stress at an indenter's first pop-in by 38% (1.9 GPa) at the median of 22 crystals, and was the higher in 12, and the order was right in 83% of the pairs whose measurements differ by over 30%. In a sample of cases, a finer k-mesh with less smearing moved most peaks by under 1%, but several metals' by up to 7%. Where a curve pauses, the mesh can also decide whether that pause counts as the first peak, and so change the value severalfold. Single points in a second code, our DFT code, on the same structures gave most peak stresses within 2%, and all over 1 GPa within 6%. Where PBEsol's peak was estimated in the same way as HSE06's, as a test, it missed that functional's own by 1% at the median, but by over 10% in a few cases.", "peak_stress_GPa": {"r2SCAN": 15.0, "PBEsol": 12.1, "RPBE": 13.7, "HSE06": 14.3}, "agreement": "The methods span 2.9 GPa, or 21% of their mean size.", "strain_at_the_peak_percent": {"r2SCAN": 30.2, "PBEsol": 28.0, "RPBE": 31.5}, "how_the_path_ends": {"r2SCAN, PBEsol and RPBE": "The stress passes through a smooth peak."}, "earlier_instability": "In r²SCAN no tested phonon or long wave is clearly unstable at a strain of 28.0%, where the stress is 99% of its highest.", "peak_stress_over_modulus_under_this_load_r2SCAN": 0.161, "unstrained_crystal": {"space_group": "F-43m (216)", "conventional_cell_to_which_the_indices_refer": {"r2SCAN": {"a_ang": 4.367}, "PBEsol": {"a_ang": 4.379}, "RPBE": {"a_ang": 4.426}}, "modulus_under_this_load_from_the_elastic_constants_r2SCAN_GPa": 93, "the_same_from_a_parabola_through_the_path's_first_three_points_r2SCAN_GPa": 94, "structure_r2SCAN": {"cell_ang": [[-1.544, -0.891, 2.521], [1.544, -0.891, 2.521], [0.0, 1.783, 2.521]], "atoms_ang": ["Al 0.000 0.000 0.000", "N 0.000 0.000 1.891"]}}, "path_r2SCAN": {"columns": ["strain_percent", "stress_GPa", "energy_meV_per_atom", "volume_change_percent", "strain_along_z_percent", "the_Al–N_bond_that_stretches_most_ang", "gap_eV"], "rows": ["0.0 | 0.0 | 0.0 | 0.0 | 0.0 | 1.891 | 3.93", "1.4 | 1.31 | 0.6 | 0.0 | 0.0 | 1.891 | 3.86", "3.5 | 3.21 | 3.7 | 0.0 | 0.0 | 1.892 | 3.76", "7.0 | 6.14 | 14.5 | -0.1 | 0.0 | 1.894 | 3.59", "10.5 | 8.6 | 31.7 | -0.4 | -0.1 | 1.896 | 3.45", "14.0 | 10.5 | 54.3 | -0.8 | -0.2 | 1.9 | 3.33", "17.5 | 12.0 | 81.2 | -1.3 | -0.5 | 1.904 | 3.26", "21.0 | 13.2 | 111.7 | -2.1 | -0.8 | 1.909 | 3.23", "24.5 | 14.1 | 144.9 | -2.9 | -1.2 | 1.914 | 3.24", "28.0 | 14.9 | 179.9 | -3.9 | -1.6 | 1.919 | 3.26", "30.2 | 15.0 | 202.5 | -4.7 | -1.9 | 1.922 | 3.28", "31.5 | 15.0 | 215.6 | -5.1 | -2.0 | 1.923 | 3.29", "33.2 | 14.6 | 232.9 | -5.8 | -2.2 | 1.925 | 3.29", "35.0 | 13.6 | 249.0 | -6.6 | -2.4 | 1.925 | 3.28"]}, "tests_of_stability_r2SCAN": {"columns": ["strain_percent", "lowest_phonon", "stiffness_of_the_softest_long_wave_GPa"], "rows": ["28.0 | 5.89 THz at q = (0, 0.5, -0.5) | 10.0"]}, "path_PBEsol_strain_percent_and_stress_GPa": "0.0 0.0; 1.4 1.15; 3.5 2.82; 7.0 5.36; 10.5 7.44; 14.0 9.0; 17.5 10.1; 21.0 11.0; 24.5 11.7; 28.0 12.1; 31.5 12.0; 35.0 10.3", "path_RPBE_strain_percent_and_stress_GPa": "0.0 0.0; 1.4 1.17; 3.5 2.88; 7.0 5.52; 10.5 7.75; 14.0 9.51; 17.5 10.8; 21.0 11.9; 24.5 12.8; 28.0 13.5; 31.5 13.7; 33.2 13.6; 35.0 12.9", "at_the_highest_stress_r2SCAN": {"space_group": "P1 (1)", "stresses_xx_yy_zz_yz_xz_xy_GPa_tension_positive": [0.0, 0.0, 0.01, 0.0, 15.0, 0.0], "bonds_in_the_cell_with_their_lengths_unstrained_and_here_ang": ["2 Al–N: 1.89 to 1.92", "1 Al–N: 1.89 to 1.90", "1 Al–N: 1.89 to 1.88"], "structure": {"cell_ang": [[-0.805, -1.276, 2.474], [2.132, -1.276, 2.474], [0.957, 1.455, 2.474]], "atoms_ang": ["Al -0.034 0.006 0.033", "N 0.605 -0.280 1.823"]}}, "gaps_there_on_HSE06's_mesh_eV": {"HSE06": 4.17, "r2SCAN": 3.62}, "run_times": ["r²SCAN relaxation of the crystal, in VASP (2 atoms): 130 s on 16 vCPUs (AMD EPYC).", "r²SCAN relaxations along the path, in VASP, 6 runs (2 atoms): 1,251 to 1,900 s each on 16 vCPUs (AMD EPYC, Intel Xeon).", "HSE06 single point at the peak, in VASP (2 atoms): 195 s on 32 vCPUs (AMD EPYC).", "r²SCAN single point at the peak, in VASP (2 atoms): 15 s on 16 vCPUs (AMD EPYC).", "r²SCAN phonons and stiffness of the unstrained crystal, in VASP (32 atoms): 1,236 s on 32 vCPUs (AMD EPYC).", "r²SCAN phonons and stiffness of the strained crystal, in VASP (32 atoms): 3,251 s on 32 vCPUs (Intel Xeon).", "PBEsol relaxation of the crystal, in VASP (2 atoms): 18 s on 16 vCPUs (AMD EPYC).", "PBEsol relaxations along the path, in VASP, 3 runs (2 atoms): 1,270 to 1,558 s each on 16 vCPUs (AMD EPYC).", "RPBE relaxation of the crystal, in VASP (2 atoms): 22 s on 16 vCPUs (AMD EPYC).", "RPBE relaxations along the path, in VASP, 3 runs (2 atoms): 887 to 1,396 s each on 16 vCPUs (AMD EPYC, Intel Xeon)."]}